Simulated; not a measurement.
{"series": "Ordered monolayers: R–SH → RS* + ½ H₂; bare ZrN(100); 4.77 molecules per nm²", "what_changes": "the tail", "about": "These values are gathered from the members' own records, and the series may have further members that aren't given here. A pair of members is compared in the methods that have both. The methods disagree on it if two put it in opposite orders, each by more than any stated margin, and it's otherwise too close to tell if one is within that margin. Signs are counted likewise. A percentage is null where the mean size is within the margin. Agreement between methods doesn't show that they're right.", "quantities": [{"quantity": "the energy of the equation, per molecule, in eV", "methods_and_checks": ["Plane-wave PAW DFT in VASP 6.6.1, at 0 K with no vibrations. rev-vdW-DF2 relaxed the structures, and r²SCAN+rVV10, optB88-vdW and BEEF-vdW are single points on those. This slab is thin: with four more planes, one layer's change of work function went from 0.13 to 0.28 eV, and the energy moved by at most 0.05 eV (4%). These calculations missed our marks against measured monolayers, as their changes of work function are off by 69 to 87%, mostly too negative, and their energies are unchecked. A second, harder search of 55 random layers found a packing over 0.1 eV lower for 3 of them, by up to 0.3 eV (16%). It moved their changes of work function, which depend strongly on the packing, by about 0.14 eV (12%) on average, and by up to 1.6 eV."], "members": [{"member": "R = butyl", "rev-vdW-DF2": -2.14, "r²SCAN+rVV10": -2.33, "optB88-vdW": -2.37, "BEEF-vdW": -1.86}, {"member": "R = phenyl", "rev-vdW-DF2": -2.03, "r²SCAN+rVV10": -2.25, "optB88-vdW": -2.27, "BEEF-vdW": -1.62}, {"member": "R = octyl", "rev-vdW-DF2": -2.46, "r²SCAN+rVV10": -2.65, "optB88-vdW": -2.82, "BEEF-vdW": -2.13}, {"member": "R = dodecyl", "rev-vdW-DF2": -2.78, "r²SCAN+rVV10": -2.97, "optB88-vdW": -3.28, "BEEF-vdW": -2.42}, {"member": "R = octadecyl", "rev-vdW-DF2": -3.28, "r²SCAN+rVV10": -3.45, "optB88-vdW": -3.98, "BEEF-vdW": -2.85}], "agreement": {"margin": 0.1, "all methods": {"on_each_member's_sign": {"agree": 5, "disagree": 0}, "on_each_pair's_order": {"agree": 9, "disagree": 0, "too_close_to_tell": 1}}, "r²SCAN+rVV10 against rev-vdW-DF2": {"on_each_member's_sign": {"agree": 5, "disagree": 0}, "on_each_pair's_order": {"agree": 9, "disagree": 0, "too_close_to_tell": 1}, "mean_difference": -0.192, "mean_absolute_difference_as_percent_of_the_mean_size": 7.6, "mean_absolute_difference_in_changes_between_members_as_percent_of_their_mean_size": 3.2}, "optB88-vdW against rev-vdW-DF2": {"on_each_member's_sign": {"agree": 5, "disagree": 0}, "on_each_pair's_order": {"agree": 9, "disagree": 0, "too_close_to_tell": 1}, "mean_difference": -0.406, "mean_absolute_difference_as_percent_of_the_mean_size": 16.0, "mean_absolute_difference_in_changes_between_members_as_percent_of_their_mean_size": 38.2}, "BEEF-vdW against rev-vdW-DF2": {"on_each_member's_sign": {"agree": 5, "disagree": 0}, "on_each_pair's_order": {"agree": 10, "disagree": 0}, "mean_difference": 0.362, "mean_absolute_difference_as_percent_of_the_mean_size": 14.3, "mean_absolute_difference_in_changes_between_members_as_percent_of_their_mean_size": 12.1}}}, {"quantity": "the change of work function, in eV", "methods_and_checks": ["Plane-wave PAW DFT in VASP 6.6.1, at 0 K with no vibrations. rev-vdW-DF2 relaxed the structures, and r²SCAN+rVV10, optB88-vdW and BEEF-vdW are single points on those. This slab is thin: with four more planes, one layer's change of work function went from 0.13 to 0.28 eV, and the energy moved by at most 0.05 eV (4%). These calculations missed our marks against measured monolayers, as their changes of work function are off by 69 to 87%, mostly too negative, and their energies are unchecked. A second, harder search of 55 random layers found a packing over 0.1 eV lower for 3 of them, by up to 0.3 eV (16%). It moved their changes of work function, which depend strongly on the packing, by about 0.14 eV (12%) on average, and by up to 1.6 eV."], "members": [{"member": "R = butyl", "rev-vdW-DF2": 0.87, "r²SCAN+rVV10": 1.05, "optB88-vdW": 0.94, "BEEF-vdW": 0.97}, {"member": "R = phenyl", "rev-vdW-DF2": 0.88, "r²SCAN+rVV10": 1.04, "optB88-vdW": 0.94, "BEEF-vdW": 1.0}, {"member": "R = octyl", "rev-vdW-DF2": 0.88, "r²SCAN+rVV10": 1.06, "optB88-vdW": 0.94, "BEEF-vdW": 0.99}, {"member": "R = dodecyl", "rev-vdW-DF2": 0.88, "r²SCAN+rVV10": 1.05, "optB88-vdW": 0.93, "BEEF-vdW": 0.97}, {"member": "R = octadecyl", "rev-vdW-DF2": 0.87, "r²SCAN+rVV10": 1.05, "optB88-vdW": 0.94, "BEEF-vdW": 0.97}], "agreement": {"margin": 0.3, "all methods": {"on_each_member's_sign": {"agree": 5, "disagree": 0}, "on_each_pair's_order": {"agree": 0, "disagree": 0, "too_close_to_tell": 10}}, "r²SCAN+rVV10 against rev-vdW-DF2": {"on_each_member's_sign": {"agree": 5, "disagree": 0}, "on_each_pair's_order": {"agree": 0, "disagree": 0, "too_close_to_tell": 10}, "mean_difference": 0.174, "mean_absolute_difference_as_percent_of_the_mean_size": 19.9, "mean_absolute_difference_in_changes_between_members_as_percent_of_their_mean_size": null}, "optB88-vdW against rev-vdW-DF2": {"on_each_member's_sign": {"agree": 5, "disagree": 0}, "on_each_pair's_order": {"agree": 0, "disagree": 0, "too_close_to_tell": 10}, "mean_difference": 0.062, "mean_absolute_difference_as_percent_of_the_mean_size": 7.1, "mean_absolute_difference_in_changes_between_members_as_percent_of_their_mean_size": null}, "BEEF-vdW against rev-vdW-DF2": {"on_each_member's_sign": {"agree": 5, "disagree": 0}, "on_each_pair's_order": {"agree": 0, "disagree": 0, "too_close_to_tell": 10}, "mean_difference": 0.104, "mean_absolute_difference_as_percent_of_the_mean_size": 11.9, "mean_absolute_difference_in_changes_between_members_as_percent_of_their_mean_size": null}}}]}